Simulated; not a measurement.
{"subject": "Diffusion of F as an interstitial along the Σ3 (111)[1-10] symmetric tilt boundary of NiAl (CsCl type)", "series": ["Interstitials diffusing along the Σ3 (111)[1-10] symmetric tilt boundary of NiAl (CsCl type), in which the moving element changes", "Diffusion of F as an interstitial along grain boundaries of NiAl (CsCl type), in which the boundary changes"], "method": "Plane-wave PAW r²SCAN, at a cutoff of 570 eV, with no spin–orbit coupling, zero-point energy, tunnelling or entropy. The periodic cell has 128 sites and one defect, 8.1 Å from its images. Its size is fixed, as are the atoms at its second boundary, 13.6 Å away. The perfect crystal's cell has 128 sites, and meshes that are about as dense. A learned potential proposed the defect's forms and the hops between them, some of several atoms at once, within about 4.5 Å of the boundary. An optimiser of ours then relaxed on r²SCAN's forces the forms that might be lowest, and the forms and saddles of the lowest routes, aiming at 0.03 eV/Å, on 6 k-points and with a Gaussian smearing of 0.25 eV. Those runs had no spin. Hops in which atoms pass from site to site in a ring round the cell, or that take an antisite about half its width from the rest of the defect, were left out. Each relaxed hop was traced from end to end, in steps that move no atom by more than about 1 Å, so a short one may have no points but its ends and its top. No frequencies were calculated. Each energy is a single point on 35 k-points, with a search for lower electronic states, extrapolated from a smearing of 0.15 eV. There the program solves a few k-points and interpolates to the rest, and the search's trials take a coarser mesh. The other methods are such single points on r²SCAN's deciding structures, on 35 k-points, scaled to their own volume of NiAl: PBEsol (510 eV, lengths × 0.9993) and RPBE (510 eV, lengths × 1.0186). Lengths, charges and moments are r²SCAN's. A route is a chain of hops that carries F on without end, at least partly along the named direction, and its migration barrier is its highest point over that defect's lowest form. Each migration barrier counts from the lowest state in its own cell, so where the boundary binds the mover it can have a higher one than the crystal and still carry more.", "known_errors": "In random cases without a gap, a second search, twice as hard and on another potential, changed the easiest direction's value by 0.03 eV on average (2% of the mean value), and by over 0.1 eV in 4 of 32, and the other direction's by 0.02 eV on average (1% of the mean value), and by over 0.1 eV in 3 of 32. In tests, mostly of metals' grain boundaries, a new search in a cell of about twice the area changed the easiest direction's value by 0.15 eV on average (8% of the mean value), and by over 0.1 eV in 7 of 12, and the other direction's by 0.13 eV on average (6% of the mean value), and by over 0.1 eV in 3 of 11. One ordered boundary or interface at 0 K isn't a real one, which is more disordered and has many routes.", "lab_check": "Too few measurements could be compared to pass or fail our migration barriers in conducting compounds. The mean error of r²SCAN was 1.56 eV for 3 loosely measured activation energies of guests in films of TiN (205% of their size, with all of ours too high). Such measurements disagree widely, and a film may have open gaps between its grains.", "clean_boundary": {"method": "r²SCAN", "crystal": "CsCl type", "sigma": 3, "disorientation_deg": 60.0, "energy_J_m2": 0.834, "excess_volume_A": 0.34, "roomiest_hole_radius_A": 1.94, "roomiest_hole_radius_in_the_bulk_A": 1.6, "repeat_in_coincidence_cells": 1, "found_by": "A search of 665 trials on interatomic potentials, ranked by the learned PET-MAD, varied the grains' slide, the boundary's number of atoms and its repeat, at the crystal's composition. r²SCAN relaxed the lowest candidates, and this is the lowest of those that ended soundly, or the simplest that ties with it."}, "doubts": ["Some of these results are doubtful; see the notes after them."], "in_the_perfect_crystal": [{"defect": "F as an interstitial", "searched": {"PET-MAD": {"starts": 23, "forms": 2, "paths": 85}, "r²SCAN": {"forms": 1, "paths": 7, "further_tops_looked_at": 5}}, "forms": [{"form": "A", "F": {"neighbours_A": {"Al": [1.77, 1.77], "Ni": [2.11, 2.12]}, "next_atom_beyond_those_A": 2.57, "Voronoi_volume_A3": 9.3}, "over_the_lowest_form_eV": {"r²SCAN": 0.0}}], "main_hops": [{"hop": 1, "between_forms": ["A", "A"], "atoms_that_move_A": [["F", 0.85]], "F_at_the_top": {"neighbours_A": {"Al": [1.76, 1.76]}, "next_atom_beyond_those_A": 2.09, "Voronoi_volume_A3": 9.3, "Bader_charge_e": -1.03}, "top_over_its_two_ends_eV": {"r²SCAN": [0.01, 0.01]}, "top_over_the_lowest_form_eV": {"r²SCAN": 0.01}}, {"hop": 2, "between_forms": ["A", "A"], "atoms_that_move_A": [["F", 2.21]], "F_at_the_top": {"neighbours_A": {"Al": [1.79, 2.18, 2.18], "Ni": [1.98, 1.98]}, "next_atom_beyond_those_A": 2.65, "Voronoi_volume_A3": 9.2, "Bader_charge_e": -1.02}, "top_over_its_two_ends_eV": {"r²SCAN": [0.34, 0.34]}, "top_over_the_lowest_form_eV": {"r²SCAN": 0.34}}], "lowest_route_in_any_direction": {"hops_in_a_repeat": 3, "repeat_A": 2.86, "highest_hop": 2, "migration_barrier_eV": {"r²SCAN": 0.34, "PBEsol": 0.24, "RPBE": 0.3}}}], "at_the_boundary": [{"defect": "F as an interstitial", "searched": {"PET-MAD": {"starts": 45, "forms": 6, "paths": 53}, "r²SCAN": {"forms": 3, "paths": 2, "further_tops_looked_at": 9}}, "forms": [{"form": "A", "F": {"height_A": 0.51, "neighbours_A": {"Al": [1.89, 1.92], "Ni": [2.16]}, "next_atom_beyond_those_A": 2.8, "Voronoi_volume_A3": 13.3}, "atoms_between_sites": ["F", "Ni"], "host_atoms_well_off_their_sites": 1, "over_the_lowest_form_eV": {"r²SCAN": 0.0}}, {"form": "B", "F": {"height_A": 0.0, "neighbours_A": {"Al": [1.93, 1.94, 2.01]}, "next_atom_beyond_those_A": 2.55, "Voronoi_volume_A3": 10.2, "Bader_charge_e": -1.06}, "over_the_lowest_form_eV": {"r²SCAN": 0.18}}], "main_hops": [{"hop": 1, "between_forms": ["B", "B"], "atoms_that_move_A": [["F", 0.86]], "F_at_the_top": {"height_A": 0.0, "neighbours_A": {"Al": [1.87, 1.87]}, "next_atom_beyond_those_A": 2.4, "Voronoi_volume_A3": 10.2, "Bader_charge_e": -1.05}, "top_over_its_two_ends_eV": {"r²SCAN": [0.02, 0.02]}, "top_over_the_lowest_form_eV": {"r²SCAN": 0.2}}, {"hop": 2, "between_forms": ["B", "B"], "atoms_that_move_A": [["F", 3.69]], "F_at_the_top": {"height_A": 0.0, "neighbours_A": {"Al": [1.74], "Ni": [1.95, 1.95]}, "next_atom_beyond_those_A": 2.76, "Voronoi_volume_A3": 11.3}, "top_over_its_two_ends_eV": {"r²SCAN": [0.42, 0.42]}, "top_over_the_lowest_form_eV": {"r²SCAN": 0.6}}], "lowest_route_along_[1-10]": {"hops_in_a_repeat": 2, "repeat_A": {"[1-10]": 4.05, "[11-2]": 0.0}, "highest_hop": 2, "migration_barrier_eV": {"r²SCAN": 0.6, "PBEsol": 0.59, "RPBE": 0.63}}, "lowest_route_along_[11-2]": {"hops_in_a_repeat": 2, "repeat_A": {"[1-10]": 2.02, "[11-2]": 3.51}, "highest_hop": 2, "migration_barrier_eV": {"r²SCAN": 0.6, "PBEsol": 0.59, "RPBE": 0.63}}}], "result": {"in the perfect crystal": {"migration_barrier_eV": {"r²SCAN": 0.34, "PBEsol": 0.24, "RPBE": 0.3}}, "along [1-10]": {"migration_barrier_eV": {"r²SCAN": 0.6, "PBEsol": 0.59, "RPBE": 0.63}}, "along [11-2]": {"migration_barrier_eV": {"r²SCAN": 0.6, "PBEsol": 0.59, "RPBE": 0.63}}, "segregation_energy_eV_negative_if_bound": {"r²SCAN": -1.61, "PBEsol": -1.5, "RPBE": -1.5}, "easiest_top_over_the_lowest_state_in_the_perfect_crystal_eV": {"r²SCAN": -1.01, "PBEsol": -0.92, "RPBE": -0.87}, "easiest_direction_less_the_perfect_crystal_eV": {"r²SCAN": 0.26, "PBEsol": 0.35, "RPBE": 0.32}, "agreement": "The methods agree on the sign. In r²SCAN, PBEsol and RPBE the migration barrier is higher along the boundary. They span 0.09 eV, or 26% of the largest.", "with_the_segregation_energy_counted": {"about": "That difference plus the segregation energy is the change in the activation energy of the flux that this defect carries, while it's dilute and in equilibrium with the perfect crystal. A strongly bound one soon fills its sites, and then gains less. Another defect may carry more.", "easiest_direction_less_the_perfect_crystal_eV": {"r²SCAN": -1.35, "PBEsol": -1.15, "RPBE": -1.17}, "agreement": "The methods agree on the sign. In r²SCAN, PBEsol and RPBE that flux has a lower activation energy along the boundary. They span 0.20 eV, or 15% of the largest."}, "log10_rates": {"about": "The common logarithm of (kT/h) exp(−E/kT), per second, with that migration barrier as E. The prefactor is assumed, and entropies and correlation are left out, so it may be off by a few powers of ten. It's for a defect that is already there.", "at_100_C": {"easiest direction": {"r²SCAN": 4.8, "PBEsol": 4.9, "RPBE": 4.4, "spread": 0.5}, "perfect crystal": {"r²SCAN": 8.3, "PBEsol": 9.6, "RPBE": 8.8, "spread": 1.3}}, "at_400_C": {"easiest direction": {"r²SCAN": 8.7, "PBEsol": 8.7, "RPBE": 8.4, "spread": 0.3}, "perfect crystal": {"r²SCAN": 10.6, "PBEsol": 11.4, "RPBE": 10.9, "spread": 0.8}}}}, "structures": {"of": "F as an interstitial, at the boundary, relaxed in r²SCAN", "cell_A": [[8.0999, 0.0, 0.0], [4.05, 7.0148, 0.0], [0.0, 0.0, 27.1272]], "boundary_at_z_A": 13.56, "symbols": "Al Ni Al Al Ni Al Ni Al Al Ni Al Ni Al Al Ni Al Ni Al Al Ni Ni Al Ni Al Ni Al Ni Al Ni Al Ni Al Ni Al Ni Al Ni Al Ni Al Ni Al Ni Al Ni Al Ni Ni Al Ni Al Ni Al Ni Al Ni Al Ni Al Ni Al Ni Al Ni Al Ni Al Ni Al Ni Al Ni Al Ni Ni Al Ni Al Ni Al Ni Al Ni Al Ni Al Ni Al Ni Al Ni Al Ni Al Ni Al Ni Al Ni Al Ni Ni Al Ni Al Ni Al Ni Al Ni Al Ni Al Ni Al Ni Al Ni Al Ni Al Ni Al Ni Al Ni Al Ni F", "lowest_form_A": [[1.01, 0.58, 0.0], [5.06, 2.92, 1.18], [3.04, 1.75, 1.76], [3.04, 1.75, 25.37], [5.06, 2.92, 25.95], [3.04, 4.09, 0.0], [7.09, 6.43, 1.18], [5.06, 5.26, 1.76], [5.06, 5.26, 25.37], [7.09, 6.43, 25.95], [5.06, 0.58, 0.0], [9.11, 2.92, 1.18], [7.09, 1.75, 1.76], [7.09, 1.75, 25.37], [9.11, 2.92, 25.95], [7.09, 4.09, 0.0], [11.14, 6.43, 1.18], [9.11, 5.26, 1.76], [9.11, 5.26, 25.37], [11.14, 6.43, 25.95], [1.01, 0.58, 2.57], [5.05, 2.92, 3.51], [3.01, 1.75, 4.24], [0.99, 0.58, 5.08], [5.04, 2.93, 5.94], [3.0, 1.75, 6.69], [0.97, 0.58, 7.53], [5.02, 2.94, 8.41], [2.97, 1.74, 9.1], [0.95, 0.58, 10.02], [5.03, 2.96, 10.94], [2.94, 1.69, 11.44], [3.24, 1.83, 13.6], [5.24, 3.04, 13.57], [1.26, 0.72, 14.78], [3.13, 1.79, 15.79], [5.2, 2.95, 16.19], [1.07, 0.59, 17.14], [3.09, 1.76, 18.1], [5.13, 2.93, 18.72], [1.06, 0.59, 19.59], [3.08, 1.76, 20.46], [5.12, 2.94, 21.19], [1.04, 0.59, 22.05], [3.06, 1.76, 22.89], [5.08, 2.93, 23.62], [1.02, 0.58, 24.56], [3.03, 4.09, 2.57], [7.08, 6.43, 3.5], [5.05, 5.26, 4.27], [3.02, 4.09, 5.08], [7.05, 6.42, 5.93], [5.03, 5.26, 6.76], [2.99, 4.09, 7.54], [7.03, 6.42, 8.38], [5.01, 5.29, 9.28], [2.99, 4.08, 9.97], [7.09, 6.37, 10.87], [5.04, 5.32, 11.76], [3.02, 4.02, 12.33], [7.37, 6.37, 13.6], [3.13, 4.08, 14.78], [5.14, 5.28, 15.46], [7.16, 6.42, 16.22], [3.1, 4.13, 17.15], [5.12, 5.27, 17.94], [7.14, 6.43, 18.74], [3.08, 4.1, 19.59], [5.1, 5.27, 20.4], [7.13, 6.42, 21.2], [3.07, 4.1, 22.05], [5.09, 5.27, 22.87], [7.11, 6.43, 23.62], [3.04, 4.1, 24.56], [5.06, 0.58, 2.57], [9.1, 2.93, 3.5], [7.07, 1.76, 4.26], [5.04, 0.59, 5.08], [9.08, 2.93, 5.92], [7.05, 1.76, 6.74], [5.02, 0.59, 7.53], [9.06, 2.92, 8.38], [7.05, 1.74, 9.21], [5.01, 0.6, 9.96], [9.04, 2.94, 10.89], [7.06, 1.78, 11.68], [5.08, 0.62, 12.33], [9.15, 3.06, 13.57], [5.14, 0.64, 14.78], [7.2, 1.77, 15.34], [9.15, 2.96, 16.21], [5.15, 0.59, 17.15], [7.15, 1.77, 17.88], [9.15, 2.93, 18.73], [5.11, 0.59, 19.59], [7.13, 1.76, 20.38], [9.14, 2.94, 21.19], [5.1, 0.59, 22.05], [7.11, 1.76, 22.86], [9.13, 2.93, 23.62], [5.07, 0.58, 24.56], [7.08, 4.09, 2.56], [11.12, 6.43, 3.51], [9.09, 5.26, 4.26], [7.06, 4.09, 5.08], [11.11, 6.43, 5.94], [9.08, 5.26, 6.72], [7.06, 4.1, 7.55], [11.1, 6.43, 8.37], [9.06, 5.26, 9.17], [7.04, 4.08, 9.98], [11.02, 6.42, 10.81], [9.11, 5.25, 11.67], [7.09, 4.14, 12.35], [10.88, 6.26, 13.55], [7.17, 4.15, 14.77], [9.2, 5.27, 15.47], [11.23, 6.47, 16.11], [7.15, 4.11, 17.14], [9.16, 5.27, 17.95], [11.19, 6.45, 18.71], [7.14, 4.1, 19.59], [9.16, 5.27, 20.4], [11.18, 6.44, 21.17], [7.12, 4.1, 22.05], [9.14, 5.27, 22.87], [11.16, 6.44, 23.62], [7.09, 4.09, 24.56], [0.52, -0.37, 13.06]], "top_of_the_easiest_route_A": [[1.01, 0.58, 0.0], [5.06, 2.92, 1.18], [3.04, 1.75, 1.76], [3.04, 1.75, 25.37], [5.06, 2.92, 25.95], [3.04, 4.09, 0.0], [7.09, 6.43, 1.18], [5.06, 5.26, 1.76], [5.06, 5.26, 25.37], [7.09, 6.43, 25.95], [5.06, 0.58, 0.0], [9.11, 2.92, 1.18], [7.09, 1.75, 1.76], [7.09, 1.75, 25.37], [9.11, 2.92, 25.95], [7.09, 4.09, 0.0], [11.14, 6.43, 1.18], [9.11, 5.26, 1.76], [9.11, 5.26, 25.37], [11.14, 6.43, 25.95], [1.01, 0.58, 2.57], [5.07, 2.92, 3.51], [3.04, 1.76, 4.27], [1.02, 0.59, 5.08], [5.06, 2.93, 5.94], [3.04, 1.76, 6.74], [1.02, 0.58, 7.54], [5.06, 2.93, 8.41], [3.04, 1.76, 9.21], [1.01, 0.59, 9.98], [5.06, 2.94, 10.94], [3.06, 1.75, 11.69], [1.03, 0.6, 12.34], [5.2, 2.91, 13.56], [1.02, 0.6, 14.79], [3.06, 1.75, 15.44], [5.06, 2.94, 16.19], [1.01, 0.59, 17.14], [3.04, 1.76, 17.92], [5.06, 2.93, 18.72], [1.01, 0.58, 19.58], [3.04, 1.75, 20.39], [5.06, 2.93, 21.18], [1.02, 0.58, 22.04], [3.04, 1.76, 22.86], [5.06, 2.92, 23.62], [1.01, 0.58, 24.56], [3.04, 4.09, 2.57], [7.09, 6.43, 3.51], [5.06, 5.26, 4.26], [3.04, 4.09, 5.08], [7.1, 6.44, 5.95], [5.07, 5.26, 6.74], [3.04, 4.1, 7.54], [7.1, 6.44, 8.41], [5.08, 5.27, 9.21], [3.05, 4.1, 9.98], [7.1, 6.44, 10.94], [5.14, 5.3, 11.73], [3.24, 4.21, 12.3], [7.11, 6.44, 13.56], [3.23, 4.2, 14.83], [5.14, 5.3, 15.39], [7.1, 6.44, 16.19], [3.04, 4.1, 17.15], [5.07, 5.27, 17.92], [7.1, 6.44, 18.72], [3.04, 4.09, 19.59], [5.07, 5.26, 20.39], [7.09, 6.43, 21.18], [3.04, 4.09, 22.04], [5.06, 5.26, 22.86], [7.09, 6.43, 23.62], [3.04, 4.09, 24.56], [5.06, 0.58, 2.57], [9.12, 2.92, 3.51], [7.09, 1.76, 4.26], [5.07, 0.59, 5.09], [9.12, 2.93, 5.94], [7.09, 1.76, 6.72], [5.07, 0.59, 7.56], [9.12, 2.92, 8.39], [7.08, 1.75, 9.15], [5.07, 0.59, 10.0], [9.11, 2.92, 10.86], [7.06, 1.74, 11.6], [5.06, 0.58, 12.37], [8.54, 2.6, 13.57], [5.06, 0.58, 14.76], [7.06, 1.74, 15.53], [9.11, 2.92, 16.27], [5.07, 0.59, 17.12], [7.08, 1.75, 17.98], [9.11, 2.92, 18.74], [5.07, 0.59, 19.57], [7.09, 1.76, 20.41], [9.12, 2.92, 21.19], [5.07, 0.59, 22.04], [7.09, 1.76, 22.87], [9.11, 2.92, 23.62], [5.06, 0.58, 24.55], [7.09, 4.09, 2.57], [11.14, 6.43, 3.51], [9.12, 5.27, 4.27], [7.09, 4.1, 5.08], [11.14, 6.43, 5.94], [9.12, 5.26, 6.74], [7.09, 4.1, 7.54], [11.14, 6.42, 8.41], [9.12, 5.26, 9.21], [7.09, 4.09, 9.98], [11.16, 6.42, 10.94], [9.12, 5.28, 11.69], [7.11, 4.09, 12.34], [11.19, 6.56, 13.56], [7.11, 4.09, 14.79], [9.12, 5.28, 15.44], [11.15, 6.42, 16.19], [7.09, 4.09, 17.14], [9.12, 5.26, 17.92], [11.14, 6.42, 18.72], [7.08, 4.1, 19.58], [9.11, 5.26, 20.39], [11.14, 6.43, 21.18], [7.09, 4.1, 22.04], [9.12, 5.26, 22.86], [11.14, 6.43, 23.62], [7.09, 4.09, 24.56], [1.95, 3.46, 13.56]]}, "notes_on_the_results": {"doubts": ["For F as an interstitial, at the boundary: its lowest form also has Ni of the clean cell over 0.7 Å from any site, as when the guest pushes an atom aside or takes its place. Its routes don't pass that form, so its barriers assume equilibrium between the forms, and leaving it may take more."]}, "run_times": ["search for forms and paths on the learned potential PET-MAD, 2 runs (129 atoms): 3 to 370 s each on 16 vCPUs (AMD EPYC, Intel Xeon).", "r²SCAN relaxations of forms, paths and saddles in the DFT code, 20 runs (129 atoms): 95 to 2,914 s each on 8 vCPUs (AMD EPYC, Intel Xeon).", "search for forms and paths on the learned potential PET-MAD, 12 runs (129 atoms): 2 to 1,215 s each on 8 vCPUs (AMD EPYC, Intel Xeon).", "r²SCAN single point, with a search for lower electronic states, in the DFT code, 4 runs (129 atoms): 41 to 46 s each on one H100.", "PBEsol stresses of the perfect crystal, for its lattice, in the DFT code (2 atoms): 5 s on 16 vCPUs (AMD EPYC).", "PBEsol single point, with a search for lower electronic states, in the DFT code, 2 runs (129 atoms): 25 s each on one H100.", "RPBE stresses of the perfect crystal, for its lattice, in the DFT code (2 atoms): 7 s on 16 vCPUs (AMD EPYC).", "RPBE single point, with a search for lower electronic states, in the DFT code, 2 runs (129 atoms): 23 to 29 s each on one H100.", "r²SCAN single point, with a search for lower electronic states, in the DFT code, 5 runs (128 to 129 atoms): 307 to 982 s each on 16 vCPUs (AMD EPYC, Intel Xeon).", "PBEsol single point, with a search for lower electronic states, in the DFT code, 3 runs (128 to 129 atoms): 100 to 501 s each on 16 vCPUs (AMD EPYC, Intel Xeon, Intel Xeon 6975P-C).", "RPBE single point, with a search for lower electronic states, in the DFT code, 3 runs (128 to 129 atoms): 134 to 534 s each on 16 vCPUs (Intel Xeon, Intel Xeon Platinum 8488C).", "PBEsol single point, with a search for lower electronic states, in the DFT code (128 atoms): 19 s on one H200.", "RPBE single point, with a search for lower electronic states, in the DFT code (128 atoms): 20 s on one H200."]}